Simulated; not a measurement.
{"series": "Slip in B2 FeAl", "what_changes": "the fault or slip", "about": "These values are gathered from the members' own records, and the series may have further members that aren't given here. A pair of members is compared in the methods that have both. The methods disagree on it if two put it in opposite orders, each by more than any stated margin, and it's otherwise too close to tell if one is within that margin. Signs are counted likewise. A percentage is null where the mean size is within the margin. Agreement between methods doesn't show that they're right.", "quantities": [{"quantity": "the highest energy on the straight path, in mJ/m²", "methods_and_checks": ["r²SCAN relaxed a member in our DFT code, with plane waves and PAW, and any other functional is a single point on that structure, scaled to its own volume but for HSE06 and TASK. The energy of slip hasn't been checked against measurements."], "members": [{"member": "slip by 1/2[1 -1 1] on (1 1 0)", "r2SCAN": 806.0, "PBEsol": 854.0, "RPBE": 756.0, "LDA": 897.0}, {"member": "slip by 1/2[1 1 -1] on (1 1 2)", "r2SCAN": 1195.0, "PBEsol": 1176.0, "RPBE": 1051.0, "LDA": 1228.0}, {"member": "slip by [0 0 1] on (1 0 0)", "r2SCAN": 2448.0, "PBEsol": 2380.0, "RPBE": 2092.0, "LDA": 2448.0, "r2SCAN in VASP": 2439.0}, {"member": "slip by [0 0 1] on (1 1 0)", "note": "The free path has a cusp or a jump between two of its points, so its true top may lie between them.", "r2SCAN": 1496.0, "PBEsol": 1582.0, "RPBE": 1369.0, "LDA": 1638.0}], "agreement": {"margin": 5.0, "all methods": {"on_each_member's_sign": {"agree": 4, "disagree": 0}, "on_each_pair's_order": {"agree": 6, "disagree": 0}}, "PBEsol against r2SCAN": {"on_each_member's_sign": {"agree": 4, "disagree": 0}, "on_each_pair's_order": {"agree": 6, "disagree": 0}, "mean_difference": 11.8, "mean_absolute_difference_as_percent_of_the_mean_size": 3.7, "mean_absolute_difference_in_changes_between_members_as_percent_of_their_mean_size": 10.1}, "RPBE against r2SCAN": {"on_each_member's_sign": {"agree": 4, "disagree": 0}, "on_each_pair's_order": {"agree": 6, "disagree": 0}, "mean_difference": -169.0, "mean_absolute_difference_as_percent_of_the_mean_size": 11.4, "mean_absolute_difference_in_changes_between_members_as_percent_of_their_mean_size": 17.9}, "LDA against r2SCAN": {"on_each_member's_sign": {"agree": 4, "disagree": 0}, "on_each_pair's_order": {"agree": 6, "disagree": 0}, "mean_difference": 66.5, "mean_absolute_difference_as_percent_of_the_mean_size": 4.5, "mean_absolute_difference_in_changes_between_members_as_percent_of_their_mean_size": 9.3}}}, {"quantity": "the highest energy on the path that relaxes sideways, in mJ/m²", "methods_and_checks": ["r²SCAN relaxed a member in our DFT code, with plane waves and PAW, and any other functional is a single point on that structure, scaled to its own volume but for HSE06 and TASK. The energy of slip hasn't been checked against measurements."], "members": [{"member": "slip by 1/2[1 -1 1] on (1 1 0)", "r2SCAN": 781.0, "PBEsol": 838.0, "RPBE": 744.0, "LDA": 883.0}, {"member": "slip by [0 0 1] on (1 1 0)", "note": "The free path has a cusp or a jump between two of its points, so its true top may lie between them.", "r2SCAN": 780.0, "PBEsol": 837.0, "RPBE": 743.0, "LDA": 882.0}], "agreement": {"margin": 5.0, "all methods": {"on_each_member's_sign": {"agree": 2, "disagree": 0}, "on_each_pair's_order": {"agree": 0, "disagree": 0, "too_close_to_tell": 1}}, "PBEsol against r2SCAN": {"on_each_member's_sign": {"agree": 2, "disagree": 0}, "on_each_pair's_order": {"agree": 0, "disagree": 0, "too_close_to_tell": 1}, "mean_difference": 57.0, "mean_absolute_difference_as_percent_of_the_mean_size": 7.3, "mean_absolute_difference_in_changes_between_members_as_percent_of_their_mean_size": null}, "RPBE against r2SCAN": {"on_each_member's_sign": {"agree": 2, "disagree": 0}, "on_each_pair's_order": {"agree": 0, "disagree": 0, "too_close_to_tell": 1}, "mean_difference": -37.0, "mean_absolute_difference_as_percent_of_the_mean_size": 4.7, "mean_absolute_difference_in_changes_between_members_as_percent_of_their_mean_size": null}, "LDA against r2SCAN": {"on_each_member's_sign": {"agree": 2, "disagree": 0}, "on_each_pair's_order": {"agree": 0, "disagree": 0, "too_close_to_tell": 1}, "mean_difference": 102.0, "mean_absolute_difference_as_percent_of_the_mean_size": 13.1, "mean_absolute_difference_in_changes_between_members_as_percent_of_their_mean_size": null}}}]}